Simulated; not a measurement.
{"material": "Pm-3m SrTiO₃(110) on Ia-3 La₂O₃(110)", "family": "junctions of semiconductors and insulators", "design": {"substrate": "La2O3 Ia-3", "film": "SrTiO3", "fit": 1}, "method": "One abrupt interface between two stoichiometric slabs in vacuum, at 0 K, with the film strained to the substrate. Indices are on the axes of each space group's standard setting. Each crystal was relaxed beforehand in r²SCAN+rVV10 in VASP. The learned potential PET-MAD ranked its faces and endings, and with D3 chose the arrangement, and but for magnetic metals and some other magnets set the film's thinning and inner displacements and each slab's far face, which DFT holds as they are. r²SCAN+rVV10 in our DFT code (PAW, 480 eV, dipole correction) relaxed up to 6 Å on each side of the interface, and the same atoms of each slab alone, for up to three pairs of endings. The values are those of the pair with the highest work of separation less the cost of its two cuts, which is the potential's less what the bare slabs gain in DFT. Band edges are those of the unstrained bulk crystals in HSE06, plus any spin–orbit shift from r²SCAN in VASP, lined up by the atoms' potentials in each slab's middle, and followed to the interface along any field there.", "check_against_measurements": {"summary": "The valence offsets were compared with published measurements on 103 pairs, whatever face was measured, and the conduction offsets on 40, many of them derived from measured gaps. They were 0.91 and 0.93 eV off (root mean square). Half of the valence offsets were within 0.38 eV, but 19 missed by over 1 eV, and the worst by 3.9 eV. Sorted afterwards, those with a face that is said to be made neutral by a partly filled plane, or with a warning of a field, did no better than predicting no change, and those with a gap of over 6 eV were about 1.2 eV off. The work and the dipole are unchecked. About a fifth of the library was added after this comparison: most of its magnets, ordered alloys and semimetals, every crystal of over 24 atoms, and those with Pr, Nd or a noble gas.", "properties": {"valence offset": {"bar": "missed, with a mean error in a change of 0.92 eV, against a bar of 0.35 and 1.76 for predicting no change", "least_change_taken_as_resolved": "0.95 eV"}, "conduction offset": {"bar": "missed, with a mean error in a change of 0.70 eV, against a bar of 0.35 and 1.42 for predicting no change", "least_change_taken_as_resolved": "0.95 eV"}}}, "warnings": ["Only those faces of La₂O₃ that have small cells were tried, so it may have one of lower energy.", "Nothing tests how far the two crystals would react in time, or whether this interface could be grown. Other faces, endings or oxygen contents can give very different values."], "caution": "Some of these results are doubtful; see the notes after them.", "substrate": {"formula": "La2O3", "space_group": "Ia-3", "lattice_lengths_A": [11.335, 11.335, 11.335], "face": "(110)", "cells_in_the_ending": 1, "outer_planes_before_relaxing": "La₃O₄, LaO₂ at 0.4 Å, LaO₃ at 2.0 Å, La₃O₃ at 2.4 Å", "on_the_relaxed_bare_face": "each element's outermost atom lies at a depth of 0.0 Å for La and 0.0 Å for O", "hse06_gap_eV": 4.91, "r2scan_rvv10_gap_without_spin_orbit_coupling_eV": 3.78, "spin_orbit_coupling_included": true, "bare_ionisation_energy_eV": 5.04, "bare_electron_affinity_eV": 0.13}, "film": {"formula": "SrTiO3", "space_group": "Pm-3m", "lattice_lengths_A": [3.902, 3.902, 3.902], "face": "(110)", "cells_in_the_ending": 1, "outer_planes_before_relaxing": "O, SrTiO at 1.4 Å, O₂ at 2.8 Å (the cut goes through a plane of O₂, and leaves it partly filled, with O)", "on_the_relaxed_bare_face": "each element's outermost atom lies at a depth of 0.0 Å for O, 1.0 Å for Sr and 1.1 Å for Ti", "note": "The lattice lengths are the unstrained crystal's, and the bare levels the strained film's.", "hse06_gap_eV": 3.34, "r2scan_rvv10_gap_without_spin_orbit_coupling_eV": 2.27, "spin_orbit_coupling_included": true, "bare_ionisation_energy_eV": 6.98, "bare_electron_affinity_eV": 3.65}, "fit": "4 cells of SrTiO₃(110) on 1 of La₂O₃(110), with [1-1-2] along [1-1-1], in 90.8 Å² and 240 atoms; the film is strained by +2.7% and +2.7% in the plane and −1.5% along its normal", "values": {"valence_offset_eV": -0.24, "conduction_offset_eV": -1.81, "work_of_separation_J_per_m2": 1.8, "shortest_distance_across_A": 1.89, "interface_dipole_eV": 1.7, "alignment": "staggered (type II), with the lower conduction edge in SrTiO₃ and the higher valence edge in La₂O₃"}, "standard_errors": {}, "definitions": {"valence_offset_eV": "The film's valence edge less the substrate's.", "conduction_offset_eV": "The film's conduction edge less the substrate's.", "work_of_separation_J_per_m2": "The energy to part the interface into two relaxed slabs, with the film still strained.", "shortest_distance_across_A": "The shortest distance between an atom of the substrate and one of the film.", "interface_dipole_eV": "How far joining raises the film's levels against the substrate's, from where a common vacuum level puts them."}, "search": ["the learned potential PET-MAD, with D3's dispersion, relaxed 32 placings of 2 pairs of endings, and has a work of separation of 1.87 J/m² for this one", "La₂O₃ ends, before relaxing and in one cell of its face, in La₃O₄, LaO₂ at 0.4 Å, LaO₃ at 2.0 Å, La₃O₃ at 2.4 Å", "SrTiO₃ ends, before relaxing and in one cell of its face, in O, SrTiO at 1.4 Å, O₂ at 2.8 Å (the cut goes through a plane of O₂, and leaves it partly filled, with O)"], "other_endings": ["in the same DFT with La₂O₃ ending in LaO₃, La₃O₃ at 0.4 Å, La₃O₄ at 2.2 Å, LaO₂ at 2.5 Å, which ranks 0.80 J/m² behind: valence offset −0.98 eV, conduction offset −2.56 eV, dipole +0.83 eV and work of separation 1.00 J/m², with a bare ionisation energy of 5.17 eV for La₂O₃ and O–La nearest across (its joined cell's furthest atom, of Sr, moved 0.65 Å)"], "bonding": "shortest distance across 1.89 Å (Ti–O, the film's atom first); contacts within 1.17 times their covalent radii and 0.7 Å of both atoms' shortest: Ti–O 4.4 per nm² at 1.89–2.10 Å, O–La 14.3 per nm² at 2.48–2.99 Å", "structure": {"cell_A": [[9.816, 0.0, 0.0], [-3.272, 9.255, 0.0], [0.0, 0.0, 51.2]], "symbols": "O La O O La La O O La O La O O O La La O O O La O La O O La La O O La O La O O O La La O O O La O La O O La La O O La O La O O O La La O O O La O La O O La La O O La O La O O O La La O O O La O La O O La La O O La O La O O O La La O O O La O Sr Ti O O O Sr Ti O O O Sr Ti O O O Sr Ti O O O Sr Ti O O O Sr Ti O O O Sr Ti O O O Sr Ti O O O Sr Ti O O O Sr Ti O O O Sr Ti O O O Sr Ti O O O Sr Ti O O O Sr Ti O O O Sr Ti O O O Sr Ti O O O Sr Ti O O O Sr Ti O O O Sr Ti O O O Sr Ti O O O Sr Ti O O O Sr Ti O O O Sr Ti O O O Sr Ti O O O Sr Ti O O O Sr Ti O O O Sr Ti O O O Sr Ti O O", "substrate_atoms": 100, "positions_from_the_learned_potential_A": [[0.89, 4.56, 6.79], [4.71, 0.27, 6.85], [4.1, 2.51, 6.86], [7.11, 6.4, 6.99], [1.66, 2.4, 7.08], [4.95, 6.99, 7.05], [2.65, 7.5, 7.07], [-0.66, 2.12, 7.33], [-1.37, 4.48, 7.24], [2.57, 0.05, 7.4], [1.82, 5.77, 8.57], [5.63, 8.33, 8.73], [5.63, 0.94, 8.82], [4.32, 5.66, 8.77], [4.75, 3.27, 8.95], [-1.8, 7.83, 8.86], [7.13, 3.61, 9.05], [2.26, 3.37, 9.1], [-0.55, 5.78, 9.05], [8.03, 1.32, 9.16], [-0.79, 9.17, 10.65], [4.72, 7.08, 10.75], [2.24, 6.9, 10.71], [-0.53, 2.46, 10.87], [-1.62, 4.64, 10.95], [4.9, 0.01, 10.95], [7.09, 6.81, 11.0], [4.31, 2.36, 11.16], [1.83, 2.19, 11.16], [7.34, 0.05, 11.24], [-1.45, 7.97, 12.7], [7.1, 3.46, 12.77], [4.31, 5.95, 12.79], [-0.55, 5.64, 12.86], [1.82, 6.05, 12.93], [8.37, 1.42, 12.93], [2.23, 3.67, 13.0], [0.9, 8.36, 13.07], [0.9, 0.9, 13.09], [4.72, 3.6, 13.16], [4.17, 9.25, 14.63], [7.99, 4.76, 14.71], [-2.49, 7.17, 14.72], [4.06, 2.02, 14.84], [4.91, 6.94, 14.93], [1.64, 2.31, 14.93], [-0.78, 2.61, 15.02], [2.49, 6.72, 15.14], [1.82, 9.12, 15.16], [5.65, 4.64, 15.23], [8.37, 1.02, 16.71], [2.38, 3.73, 16.78], [-0.9, 5.52, 16.8], [1.04, 0.95, 16.87], [-1.82, 7.83, 16.94], [4.72, 3.21, 16.94], [0.55, 8.24, 17.01], [5.5, 7.94, 17.08], [5.99, 1.17, 17.1], [1.45, 5.92, 17.17], [5.76, 4.56, 18.64], [1.45, 2.45, 18.71], [8.77, 2.27, 18.73], [2.72, 7.07, 18.85], [4.91, 0.0, 18.94], [-1.64, 4.63, 18.94], [3.82, 2.18, 19.03], [-2.23, 6.98, 19.15], [5.09, 6.81, 19.17], [0.78, 4.7, 19.24], [5.19, 3.36, 20.83], [0.63, 8.04, 20.81], [1.01, 1.36, 20.85], [6.03, 0.99, 20.62], [8.33, 1.42, 20.99], [1.84, 5.98, 20.92], [5.55, 8.24, 21.17], [7.6, 3.74, 21.06], [4.16, 5.55, 21.04], [-1.77, 8.29, 21.08], [0.85, 4.67, 22.76], [4.85, 0.08, 22.61], [3.86, 2.45, 22.53], [-2.24, 6.71, 22.8], [1.63, 2.26, 23.11], [5.07, 6.7, 22.97], [2.69, 7.23, 23.09], [-0.65, 2.15, 23.2], [8.17, 4.36, 23.28], [2.49, 0.04, 23.15], [1.68, 5.73, 24.61], [5.79, 7.91, 25.36], [5.64, 0.89, 25.78], [5.84, 4.59, 23.26], [4.96, 3.01, 24.54], [-1.61, 7.86, 24.69], [6.5, 1.6, 23.19], [2.45, 3.36, 25.41], [-0.81, 5.56, 25.5], [8.01, 0.84, 24.66], [7.42, 3.32, 44.41], [3.23, 7.8, 43.36], [6.62, 2.18, 43.37], [8.01, 0.69, 43.42], [5.49, 0.6, 42.18], [7.16, 2.95, 41.83], [8.13, 0.85, 40.62], [1.6, 8.96, 40.66], [3.18, 7.75, 40.65], [7.28, 3.13, 39.29], [5.65, 0.82, 39.29], [3.19, 7.76, 37.93], [6.47, 1.97, 37.93], [8.1, 0.82, 37.93], [5.65, 0.82, 36.58], [7.28, 3.13, 36.58], [8.1, 0.82, 35.22], [1.56, 8.92, 35.22], [3.19, 7.76, 35.22], [7.28, 3.13, 33.86], [5.65, 0.82, 33.86], [3.19, 7.76, 32.5], [6.47, 1.97, 32.5], [8.1, 0.82, 32.5], [5.62, 0.81, 31.16], [7.28, 3.12, 31.13], [8.14, 0.82, 29.83], [1.62, 8.88, 29.82], [3.16, 7.79, 29.76], [7.25, 3.15, 28.45], [5.58, 0.85, 28.47], [3.21, 7.76, 27.14], [6.48, 1.95, 27.12], [8.05, 0.76, 27.15], [7.31, 3.02, 25.69], [0.87, 1.01, 44.41], [6.5, 5.49, 43.36], [-3.19, 9.13, 43.37], [-1.81, 7.63, 43.42], [5.49, 7.54, 42.18], [0.61, 0.64, 41.83], [-1.69, 7.79, 40.62], [4.87, 6.65, 40.66], [6.46, 5.44, 40.65], [0.74, 0.82, 39.29], [5.65, 7.76, 39.29], [6.47, 5.45, 37.93], [6.47, 8.92, 37.93], [-1.71, 7.76, 37.93], [5.65, 7.76, 36.58], [0.74, 0.82, 36.58], [-1.71, 7.76, 35.22], [4.83, 6.6, 35.22], [6.47, 5.45, 35.22], [0.74, 0.82, 33.86], [5.65, 7.76, 33.86], [6.47, 5.45, 32.5], [6.47, 8.92, 32.5], [-1.71, 7.76, 32.5], [5.66, 7.79, 31.07], [0.74, 0.86, 31.17], [-1.69, 7.76, 29.82], [4.89, 6.55, 29.76], [6.42, 5.45, 29.77], [0.63, 0.72, 28.51], [5.53, 7.61, 28.27], [6.5, 5.45, 27.09], [6.5, 8.94, 27.08], [-1.77, 7.73, 27.15], [0.71, 0.82, 25.78], [4.15, 5.63, 44.41], [3.23, 0.86, 43.36], [3.35, 4.5, 43.37], [4.74, 3.01, 43.42], [2.22, 2.91, 42.18], [3.89, 5.26, 41.83], [4.86, 3.16, 40.62], [1.6, 2.02, 40.66], [3.18, 0.81, 40.65], [4.01, 5.45, 39.29], [2.38, 3.13, 39.29], [3.19, 0.82, 37.93], [3.19, 4.29, 37.93], [4.83, 3.13, 37.93], [2.38, 3.13, 36.58], [4.01, 5.45, 36.58], [4.83, 3.13, 35.22], [1.56, 1.97, 35.22], [3.19, 0.82, 35.22], [4.01, 5.45, 33.86], [2.38, 3.13, 33.86], [3.19, 0.82, 32.5], [3.19, 4.29, 32.5], [4.83, 3.13, 32.5], [2.39, 3.16, 31.06], [4.01, 5.48, 31.16], [4.86, 3.15, 29.8], [1.62, 1.94, 29.76], [3.14, 0.8, 29.77], [3.91, 5.37, 28.49], [2.28, 2.97, 28.27], [3.3, 0.77, 27.12], [3.25, 4.3, 27.0], [4.81, 3.18, 27.08], [3.93, 5.52, 25.75], [0.87, 7.95, 44.41], [-0.05, 3.17, 43.36], [0.08, 6.81, 43.37], [1.46, 5.32, 43.42], [-1.06, 5.22, 42.18], [0.61, 7.58, 41.83], [1.58, 5.47, 40.62], [8.15, 4.33, 40.66], [-0.09, 3.12, 40.65], [0.74, 7.76, 39.29], [-0.9, 5.45, 39.29], [-0.08, 3.13, 37.93], [-0.08, 6.6, 37.93], [1.56, 5.45, 37.93], [-0.9, 5.45, 36.58], [0.74, 7.76, 36.58], [1.56, 5.45, 35.22], [8.1, 4.29, 35.22], [-0.08, 3.13, 35.22], [0.74, 7.76, 33.86], [-0.9, 5.45, 33.86], [-0.08, 3.13, 32.5], [-0.08, 6.6, 32.5], [1.56, 5.45, 32.5], [-0.9, 5.46, 31.11], [0.73, 7.76, 31.14], [1.61, 5.43, 29.81], [8.17, 4.24, 29.78], [-0.11, 3.15, 29.75], [0.72, 7.75, 28.43], [-0.98, 5.4, 28.35], [-0.01, 3.14, 27.05], [-0.05, 6.58, 27.11], [1.5, 5.42, 27.12], [0.68, 7.72, 25.73]], "relaxed_positions_A": [[0.89, 4.56, 6.79], [4.71, 0.27, 6.85], [4.1, 2.51, 6.86], [7.11, 6.4, 6.99], [1.66, 2.4, 7.08], [4.95, 6.99, 7.05], [2.65, 7.5, 7.07], [-0.66, 2.12, 7.33], [-1.37, 4.48, 7.24], [2.57, 0.05, 7.4], [1.82, 5.77, 8.57], [5.63, 8.33, 8.73], [5.63, 0.94, 8.82], [4.32, 5.66, 8.77], [4.75, 3.27, 8.95], [-1.8, 7.83, 8.86], [7.13, 3.61, 9.05], [2.26, 3.37, 9.1], [-0.55, 5.78, 9.05], [8.03, 1.32, 9.16], [-0.79, 9.17, 10.65], [4.72, 7.08, 10.75], [2.24, 6.9, 10.71], [-0.53, 2.46, 10.87], [-1.62, 4.64, 10.95], [4.9, 0.01, 10.95], [7.09, 6.81, 11.0], [4.31, 2.36, 11.16], [1.83, 2.19, 11.16], [7.34, 0.05, 11.24], [-1.45, 7.97, 12.7], [7.1, 3.46, 12.77], [4.31, 5.95, 12.79], [-0.55, 5.64, 12.86], [1.82, 6.05, 12.93], [8.37, 1.42, 12.93], [2.23, 3.67, 13.0], [0.9, 8.36, 13.07], [0.9, 0.9, 13.09], [4.72, 3.6, 13.16], [4.17, 9.25, 14.63], [7.99, 4.76, 14.71], [-2.49, 7.17, 14.72], [4.06, 2.02, 14.84], [4.91, 6.94, 14.93], [1.64, 2.31, 14.93], [-0.78, 2.61, 15.02], [2.49, 6.72, 15.14], [1.82, 9.12, 15.16], [5.65, 4.64, 15.23], [8.37, 1.02, 16.71], [2.38, 3.73, 16.78], [-0.9, 5.52, 16.8], [1.04, 0.95, 16.87], [-1.82, 7.83, 16.94], [4.72, 3.21, 16.94], [0.55, 8.24, 17.01], [5.5, 7.94, 17.08], [5.99, 1.17, 17.1], [1.45, 5.92, 17.17], [5.76, 4.56, 18.64], [1.45, 2.45, 18.71], [8.77, 2.27, 18.73], [2.72, 7.07, 18.85], [4.91, 0.0, 18.94], [-1.64, 4.63, 18.94], [3.82, 2.18, 19.03], [-2.23, 6.98, 19.15], [5.09, 6.81, 19.17], [0.78, 4.7, 19.24], [5.17, 3.35, 20.81], [0.63, 8.03, 20.83], [1.02, 1.35, 20.87], [6.03, 0.99, 20.65], [8.33, 1.42, 20.98], [1.84, 5.98, 20.92], [5.56, 8.24, 21.18], [7.59, 3.74, 21.08], [4.15, 5.55, 21.06], [-1.77, 8.28, 21.09], [0.86, 4.68, 22.8], [4.84, 0.08, 22.61], [3.86, 2.45, 22.57], [-2.22, 6.73, 22.83], [1.63, 2.26, 23.1], [5.07, 6.7, 22.96], [2.7, 7.26, 23.14], [-0.66, 2.14, 23.22], [8.17, 4.36, 23.28], [2.49, 0.04, 23.18], [1.7, 5.74, 24.65], [5.78, 7.92, 25.43], [5.65, 0.89, 25.84], [5.84, 4.61, 23.34], [4.96, 3.0, 24.57], [-1.61, 7.87, 24.73], [6.49, 1.61, 23.24], [2.45, 3.37, 25.46], [-0.81, 5.57, 25.55], [8.01, 0.84, 24.69], [7.41, 3.32, 44.45], [3.22, 7.8, 43.39], [6.62, 2.18, 43.4], [8.0, 0.69, 43.45], [5.48, 0.59, 42.21], [7.15, 2.95, 41.87], [8.12, 0.84, 40.66], [1.6, 8.96, 40.69], [3.18, 7.75, 40.68], [7.28, 3.13, 39.33], [5.64, 0.81, 39.33], [3.19, 7.75, 37.97], [6.46, 1.97, 37.97], [8.1, 0.81, 37.97], [5.64, 0.81, 36.61], [7.28, 3.13, 36.61], [8.1, 0.81, 35.25], [1.55, 8.91, 35.25], [3.19, 7.75, 35.25], [7.28, 3.13, 33.89], [5.64, 0.81, 33.89], [3.19, 7.75, 32.53], [6.46, 1.97, 32.53], [8.1, 0.81, 32.53], [5.61, 0.81, 31.21], [7.27, 3.12, 31.18], [8.14, 0.8, 29.86], [1.62, 8.87, 29.85], [3.15, 7.79, 29.82], [7.24, 3.15, 28.5], [5.58, 0.85, 28.53], [3.22, 7.76, 27.18], [6.49, 1.95, 27.16], [8.05, 0.76, 27.2], [7.32, 3.02, 25.75], [0.87, 1.0, 44.45], [6.49, 5.48, 43.39], [-3.2, 9.12, 43.4], [-1.81, 7.63, 43.45], [5.48, 7.53, 42.21], [0.61, 0.63, 41.87], [-1.69, 7.78, 40.66], [4.87, 6.64, 40.69], [6.45, 5.43, 40.68], [0.73, 0.81, 39.33], [5.64, 7.75, 39.33], [6.46, 5.44, 37.97], [6.46, 8.91, 37.97], [-1.72, 7.75, 37.97], [5.64, 7.75, 36.61], [0.73, 0.81, 36.61], [-1.72, 7.75, 35.25], [4.82, 6.6, 35.25], [6.46, 5.44, 35.25], [0.73, 0.81, 33.89], [5.64, 7.75, 33.89], [6.46, 5.44, 32.53], [6.46, 8.91, 32.53], [-1.72, 7.75, 32.53], [5.65, 7.79, 31.12], [0.73, 0.86, 31.22], [-1.69, 7.75, 29.85], [4.89, 6.54, 29.79], [6.41, 5.45, 29.82], [0.63, 0.73, 28.56], [5.52, 7.61, 28.32], [6.5, 5.44, 27.1], [6.5, 8.94, 27.12], [-1.77, 7.74, 27.2], [0.71, 0.83, 25.83], [4.14, 5.63, 44.45], [3.22, 0.86, 43.39], [3.35, 4.49, 43.4], [4.73, 3.0, 43.45], [2.21, 2.91, 42.21], [3.88, 5.26, 41.87], [4.85, 3.16, 40.66], [1.6, 2.01, 40.69], [3.18, 0.81, 40.68], [4.01, 5.44, 39.33], [2.37, 3.13, 39.33], [3.19, 0.81, 37.97], [3.19, 4.28, 37.97], [4.82, 3.13, 37.97], [2.37, 3.13, 36.61], [4.01, 5.44, 36.61], [4.82, 3.13, 35.25], [1.55, 1.97, 35.25], [3.19, 0.81, 35.25], [4.01, 5.44, 33.89], [2.37, 3.13, 33.89], [3.19, 0.81, 32.53], [3.19, 4.28, 32.53], [4.82, 3.13, 32.53], [2.38, 3.16, 31.12], [4.0, 5.47, 31.21], [4.85, 3.14, 29.84], [1.62, 1.93, 29.8], [3.13, 0.8, 29.82], [3.91, 5.38, 28.53], [2.28, 2.98, 28.32], [3.31, 0.76, 27.17], [3.24, 4.29, 27.02], [4.81, 3.18, 27.12], [3.92, 5.53, 25.79], [0.87, 7.94, 44.45], [-0.05, 3.17, 43.39], [0.07, 6.81, 43.4], [1.46, 5.32, 43.45], [-1.06, 5.22, 42.21], [0.61, 7.57, 41.87], [1.58, 5.47, 40.66], [8.14, 4.33, 40.69], [-0.1, 3.12, 40.68], [0.73, 7.75, 39.33], [-0.9, 5.44, 39.33], [-0.08, 3.13, 37.97], [-0.08, 6.6, 37.97], [1.55, 5.44, 37.97], [-0.9, 5.44, 36.61], [0.73, 7.75, 36.61], [1.55, 5.44, 35.25], [8.1, 4.28, 35.25], [-0.08, 3.13, 35.25], [0.73, 7.75, 33.89], [-0.9, 5.44, 33.89], [-0.08, 3.13, 32.53], [-0.08, 6.6, 32.53], [1.55, 5.44, 32.53], [-0.91, 5.46, 31.16], [0.72, 7.75, 31.19], [1.61, 5.42, 29.84], [8.17, 4.23, 29.81], [-0.11, 3.15, 29.8], [0.71, 7.76, 28.48], [-0.99, 5.4, 28.4], [-0.0, 3.13, 27.07], [-0.05, 6.56, 27.14], [1.49, 5.42, 27.17], [0.67, 7.72, 25.77]], "largest_force_eV_per_A": 0.072}, "notes_on_the_results": {"warnings": ["SrTiO₃'s bare levels, and so the dipole, are those of its partly filled plane, and may be far from a real surface's. So may the line-up, where the crystals hardly bond.", "The joined cell has rearranged, moving an atom of O in La₂O₃ by 2.8 Å, and another search could end elsewhere."]}, "run_times": ["structure search with the learned potential PET-MAD and D3 (240 atoms): 1,149 s on 16 vCPUs (AMD EPYC).", "r²SCAN+rVV10 potentials and edges of a bulk crystal in our DFT code, 2 runs (5 to 40 atoms): 4 to 14 s each on 16 vCPUs (AMD EPYC).", "HSE06 band edges of a bulk crystal in our DFT code (40 atoms): 18 s on 60 vCPUs (AMD EPYC).", "HSE06 band edges of a bulk crystal in our DFT code (5 atoms): 5 s on 16 vCPUs (Intel Xeon).", "r²SCAN+rVV10 relaxation of a slab in our DFT code, 5 runs (100 to 240 atoms): 124 to 1,194 s each on 16 vCPUs (AMD EPYC, Intel Xeon).", "r²SCAN+rVV10 single point of a slab in our DFT code, 5 runs (100 to 240 atoms): 51 to 260 s each on 16 vCPUs (AMD EPYC, Intel Xeon)."]}